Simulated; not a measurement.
{"material": "amorphous Si₅₆Al₄₄ oxynitride with 11% N", "family": "silicate, aluminate and oxynitride glasses", "design": {"Al": 44, "Mg": 0, "Sr": 0, "La": 0, "Y": 0, "Sc": 0, "Ta": 0, "Ti": 0, "nitrogen": 11}, "nominal_atomic_percent": {"Si": 20.84, "Al": 16.37, "O": 55.88, "N": 6.91}, "method": "One small cell of this glass, which a learned potential quenched from the melt. r²SCAN in the DFT code relaxed the atoms without spin, in a cell whose volume the potential had set, and HSE06 was run on the result. A gap lies between a cell's highest filled and lowest empty levels at Γ, so tail and defect states count. The formation energy is from the elements' crystals and O₂ and N₂ molecules, with no correction. The quench is many orders of magnitude faster than any real melt's, and the glass has no hydrogen or pores, so a deposited film may be denser or lighter. This composition may crystallise, unmix or lose nitrogen when it is really melted.", "check_against_measurements": "None of these values has been checked against measurements.", "atoms_in_the_cell": {"Al": 12, "N": 6, "O": 43, "Si": 17}, "shows_crystalline_order": false, "formation_energy_ev_per_atom": -2.714, "r2scan_gap_ev": 3.613, "hse06_gap_ev": 4.538, "relaxation": {"converged": true, "steps": 6, "energy_change_ev": -0.081, "largest_force_left_ev_per_angstrom": 0.032}, "structure_from_the_learned_potential": {"cubic_cell_side_angstrom": 10.073, "positions_angstrom": {"Al": [[8.436, 4.63, 2.92], [8.8, 7.745, 0.355], [5.887, 6.261, 0.093], [0.144, 3.398, 5.381], [3.083, 4.932, 9.284], [5.162, 7.358, 2.333], [9.878, 0.593, 4.582], [2.099, 9.29, 9.668], [3.405, 8.516, 7.299], [7.652, 4.123, 5.971], [8.983, 5.17, 0.002], [1.618, 1.635, 2.969]], "N": [[2.14, 5.84, 7.989], [4.152, 4.701, 6.434], [1.581, 2.838, 1.571], [9.003, 8.166, 2.105], [5.292, 7.863, 0.583], [0.794, 2.067, 4.472]], "O": [[8.308, 1.365, 8.348], [9.831, 7.103, 6.959], [2.21, 5.344, 0.67], [6.091, 1.36, 3.11], [4.69, 7.324, 7.108], [6.683, 5.332, 6.753], [0.113, 9.516, 5.826], [6.379, 8.266, 3.186], [2.465, 6.593, 5.407], [4.63, 2.898, 1.742], [9.01, 3.3, 6.824], [3.792, 2.265, 5.49], [8.441, 7.886, 4.832], [1.178, 7.711, 3.481], [6.316, 9.917, 9.032], [4.922, 5.432, 8.901], [7.117, 3.694, 2.289], [3.491, 0.921, 3.376], [6.354, 2.868, 5.468], [3.783, 9.271, 8.936], [1.787, 5.174, 3.233], [1.43, 4.278, 5.973], [7.93, 9.034, 7.117], [4.669, 0.375, 1.009], [5.332, 5.525, 1.634], [1.69, 8.36, 8.19], [8.844, 9.165, 9.509], [4.946, 4.248, 3.891], [1.829, 0.852, 9.858], [3.189, 9.673, 5.994], [9.993, 6.578, 9.499], [8.799, 4.213, 4.595], [3.702, 7.15, 3.171], [2.991, 3.209, 9.266], [8.237, 3.903, 9.216], [1.384, 8.513, 0.957], [0.438, 2.833, 9.038], [7.656, 6.354, 0.125], [5.51, 0.39, 5.305], [9.746, 4.788, 1.618], [8.162, 0.986, 4.686], [7.66, 6.11, 3.143], [0.608, 0.101, 2.921]], "Si": [[5.106, 9.334, 9.945], [3.909, 0.691, 5.102], [4.731, 1.362, 2.25], [1.769, 2.423, 9.95], [9.124, 8.385, 6.19], [0.546, 8.633, 2.327], [7.88, 7.679, 3.325], [0.853, 6.922, 8.151], [7.85, 9.889, 8.494], [4.732, 3.562, 5.337], [5.197, 5.801, 7.244], [2.331, 6.647, 3.784], [1.402, 4.525, 1.783], [2.504, 5.307, 6.421], [5.564, 4.091, 2.378], [9.044, 2.781, 8.407], [6.637, 1.316, 4.63]]}}, "structure_relaxed_by_dft": {"cubic_cell_side_angstrom": 10.073, "positions_angstrom": {"Al": [[8.436, 4.634, 2.928], [8.791, 7.74, 0.352], [5.892, 6.237, 0.099], [0.161, 3.404, 5.383], [3.077, 4.931, 9.276], [5.149, 7.366, 2.325], [9.876, 0.59, 4.582], [2.083, 9.296, 9.672], [3.417, 8.536, 7.302], [7.672, 4.154, 5.98], [8.981, 5.152, 10.068], [1.561, 1.641, 2.944]], "N": [[2.13, 5.838, 7.976], [4.167, 4.732, 6.419], [1.603, 2.852, 1.565], [8.996, 8.136, 2.104], [5.306, 7.851, 0.563], [0.775, 2.064, 4.462]], "O": [[8.332, 1.341, 8.318], [9.818, 7.117, 6.958], [2.215, 5.353, 0.665], [6.111, 1.364, 3.132], [4.702, 7.341, 7.119], [6.708, 5.371, 6.77], [0.106, 9.505, 5.815], [6.37, 8.274, 3.166], [2.458, 6.591, 5.399], [4.649, 2.876, 1.733], [9.02, 3.314, 6.838], [3.794, 2.282, 5.484], [8.42, 7.877, 4.819], [1.164, 7.724, 3.497], [6.31, 9.917, 9.018], [4.928, 5.436, 8.889], [7.133, 3.679, 2.299], [3.514, 0.906, 3.386], [6.368, 2.898, 5.482], [3.778, 9.291, 8.947], [1.784, 5.181, 3.238], [1.472, 4.244, 5.976], [7.905, 9.038, 7.093], [4.694, 0.34, 1.04], [5.33, 5.501, 1.632], [1.686, 8.368, 8.187], [8.82, 9.148, 9.495], [4.938, 4.235, 3.881], [1.822, 0.857, 9.896], [3.176, 9.69, 5.988], [9.996, 6.565, 9.491], [8.817, 4.238, 4.608], [3.69, 7.154, 3.158], [2.993, 3.209, 9.241], [8.211, 3.882, 9.226], [1.383, 8.499, 0.957], [0.436, 2.857, 9.055], [7.658, 6.333, 0.136], [5.516, 0.395, 5.344], [9.751, 4.789, 1.621], [8.164, 0.998, 4.735], [7.616, 6.091, 3.141], [0.582, 0.093, 2.907]], "Si": [[5.116, 9.33, 9.942], [3.925, 0.703, 5.112], [4.754, 1.347, 2.265], [1.774, 2.432, 9.947], [9.1, 8.388, 6.178], [0.53, 8.622, 2.321], [7.857, 7.661, 3.317], [0.847, 6.926, 8.143], [7.84, 9.877, 8.475], [4.742, 3.571, 5.339], [5.209, 5.815, 7.237], [2.324, 6.658, 3.778], [1.418, 4.537, 1.789], [2.513, 5.311, 6.413], [5.578, 4.067, 2.379], [9.039, 2.772, 8.414], [6.645, 1.32, 4.655]]}}, "run_times": ["a learned potential's quench at 7 K/ps in LAMMPS, 4 melts to a run, 4 runs (398 to 403 atoms): 4,027 to 4,155 s each on 4 vCPUs (AMD EPYC).", "a learned potential's quench of 6 small cells in LAMMPS (78 atoms): 203 s on 4 vCPUs (AMD EPYC).", "r²SCAN relaxation, 6 runs (78 to 83 atoms): 14 to 45 s each on 16 vCPUs (AMD EPYC).", "r²SCAN single point, 6 runs (78 to 83 atoms): 8 to 11 s each on 16 vCPUs (AMD EPYC).", "HSE06 single point, 6 runs (78 to 83 atoms): 13 to 28 s each on 16 vCPUs (AMD EPYC)."]}